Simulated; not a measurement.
{"subject": "a clean grain boundary", "material": "WSi2 (C11b)", "boundary": "(338)[1-10] symmetric tilt boundary", "method": "Plane-wave PAW DFT in our DFT code, at 0 K, without vibrations or spin–orbit coupling. The cell is a periodic bicrystal of 252 atoms, with two equivalent boundaries about 13 Å apart. r²SCAN relaxed its atoms (to 0.01 eV/Å, from a shaken start in place of the program's test for saddles) and its third vector, with the other two held at r²SCAN's bulk lattice. The boundary's energy is the bicrystal's excess over the perfect crystal, on the same k-points in the plane. The work of separation is the energy to part one boundary into two faces in the same repeat, so it has no plastic work and no larger reconstruction. The faces are as the cut leaves them, and may keep part of the boundary. r²SCAN relaxed the faces on a coarser mesh, and their energy is on the bicrystal's. The values in PBEsol and RPBE are single points on r²SCAN's structures, scaled evenly to each method's own bulk volume. The bicrystal's mesh has 26 k-points, a Gaussian smearing of 0.15 eV is extrapolated to none, and the smooth cutoff's middle is 450 eV in r²SCAN, 450 eV in PBEsol and 450 eV in RPBE. The search for lower electronic states was on for these energies.", "search": "Potentials only proposed the structures. 2,251 trials, many with annealing, varied the grains' slide and the boundary's number of atoms, in repeats of up to 2 coincidence cells, at the crystal's own composition. Most ran on the learned potential NEP89, and the learned potential PET-MAD ranked the best. The first two searches, which were independent, did not end on the same energy. r²SCAN relaxed 4 candidates, and this is the lowest that ended soundly, or the simplest within 0.003 J/m² plus 0.7% of it. The cut is the weakest that the potential found among 150 flat and wavy ones, with the two weakest compared in r²SCAN.", "lab_check": "Our energies of conducting compounds' boundaries have no lab check, as we found no usable measurement.", "our_tests": "These are of samples from all our crystals. Of 62 boundaries searched again, about three times as long and from other seeds, 4 fell by 3 to 5% in energy and no other by over 1%. In 30, grains 1.7 times as thick changed the energy by 1.3% on average (at most 6.5%), and the excess volume by 0.03 Å (10% of its mean). Relaxing 13 again, with no symmetry and the program's own tolerances and test for saddles, left 12 within 0.5%, while one grain of the other transformed. On six, VASP's r²SCAN was within 3% of our DFT code's in the work of separation, and in the energy within 4%, or 0.003 J/m² for a twin of 0.02.", "doubts": ["Its work of separation is an upper bound, as a larger repeat or a further search may find a weaker cut.", "Some of these results are doubtful; see the notes after them."], "geometry": {"relation": "The upper grain is the lower one turned by 180° about the boundary's normal.", "disorientation_deg": 75, "lower_grain's_directions": {"x": "[1-10]", "y": "[44-3]"}, "r²SCAN_lattice_constants_A": [3.212, 3.212, 7.804], "in_series": ["symmetric tilt about [1-10], at 105° (the tilt angle, which is 0° on (001))"]}, "boundary_energy_J_m2": {"r²SCAN": 2.342, "PBEsol": 2.304, "RPBE": 2.07}, "work_of_separation_J_m2": {"r²SCAN": 3.31, "PBEsol": 3.66, "RPBE": 2.81}, "agreement": "The methods agree on the sign of the boundary's energy, and span 12% of r²SCAN's value. The methods agree on the sign of the work of separation, and span 26% of r²SCAN's value.", "r²SCAN_form": {"about": "A bond joins unlike atoms within 3.27 Å, so any between like atoms go uncounted. An atom is disturbed if its nearest shells, of twelve or more atoms, lie, as a root mean square, over a tenth of the shortest bond from their places in either grain. A hole's radius is the distance from its middle to the nearest nucleus. Counts are for one boundary.", "excess_volume_A3_per_A2": 0.4, "repeat_in_coincidence_cells": 2, "repeat's_area_A2": 134.6, "the_boundary's_plane_is": "no mirror or glide plane", "disturbed_atoms_per_nm2": 39.4, "net_bonds_missing_per_nm2": 15.6, "bonds_cut_in_separation_per_nm2": 21.5, "shortest_distances_A": {"bicrystal": {"Si–Si": 2.25, "Si–W": 2.4, "W–W": 2.67}, "bulk": {"Si–Si": 2.58, "Si–W": 2.61, "W–W": 3.21}}, "roomiest_hole's_radius_A": {"bicrystal": 2.12, "bulk": 1.74}}, "r²SCAN_sites": {"about": "The 12 most disturbed of the boundary's unlike sites, and then the bulk's.", "columns": ["element", "height_over_the_boundary_A", "in_each_repeat", "bonds", "shortest_bond_A", "mean_bond_A", "voronoi_volume_A3"], "rows": [["Si", -0.57, 1, 4, 2.48, 2.77, 14.3], ["Si", -0.42, 1, 3, 2.5, 2.58, 14.4], ["Si", 0.47, 1, 4, 2.63, 2.8, 16.2], ["Si", -0.36, 1, 4, 2.48, 2.55, 14.0], ["Si", -0.32, 1, 4, 2.51, 2.55, 14.5], ["Si", -0.51, 1, 3, 2.55, 2.71, 14.3], ["W", 1.06, 1, 8, 2.51, 2.64, 15.1], ["W", 1.09, 1, 8, 2.48, 2.64, 15.0], ["W", -0.41, 1, 7, 2.52, 2.59, 14.8], ["W", -0.4, 1, 7, 2.52, 2.59, 14.9], ["Si", 1.04, 1, 4, 2.47, 2.6, 13.8], ["W", -1.04, 1, 9, 2.55, 2.64, 15.3], ["W", "bulk", null, 10, 2.61, 2.61, 13.4], ["Si", "bulk", null, 5, 2.61, 2.61, 13.4]]}, "r²SCAN_other_forms": [{"repeat_in_coincidence_cells": 1, "boundary_energy_J_m2": 2.362, "excess_volume_A3_per_A2": 0.39}, {"repeat_in_coincidence_cells": 1, "boundary_energy_J_m2": 2.369, "excess_volume_A3_per_A2": 0.5}], "r²SCAN_structure": {"about": "The relaxed bicrystal, in Cartesian Å. One boundary lies at z = 12.96, and the other at about 0.", "cell": [[9.084, 0.0, 0.0], [2.271, 14.817, 0.0], [0.0, 0.0, 25.916]], "atoms": ["Si 9.33 7.85 0.47", "W 4.88 1.71 0.59", "W 0.33 1.63 0.64", "Si 7.31 5.12 0.69", "Si 2.24 5.12 0.77", "Si 4.82 8.50 1.04", "W 7.28 11.90 1.06", "W 2.73 11.92 1.09", "Si 7.09 0.53 1.16", "Si 2.57 0.55 1.18", "Si 9.37 3.97 1.54", "Si 4.84 4.00 1.69", "W 7.08 7.45 1.76", "W 2.56 7.47 1.77", "Si 5.02 11.01 1.87", "Si 9.56 10.99 1.89", "Si 7.24 14.34 2.00", "Si 2.70 14.33 2.01", "W 7.13 3.00 2.28", "W 2.60 2.98 2.33", "Si 4.83 6.43 2.52", "Si 9.38 6.46 2.54", "Si 7.22 9.84 2.62", "Si 2.58 9.86 2.65", "W 9.44 13.32 2.86", "W 4.90 13.32 2.86", "Si 4.87 1.93 3.12", "Si 0.34 1.94 3.13", "Si 7.11 5.40 3.32", "Si 2.59 5.40 3.34", "W 4.89 8.86 3.49", "W 9.44 8.85 3.53", "Si 7.19 12.28 3.62", "Si 2.65 12.29 3.64", "Si 7.17 0.89 3.85", "Si 2.63 0.89 3.86", "W 9.41 4.35 4.11", "W 4.87 4.36 4.15", "Si 7.16 7.82 4.28", "Si 2.61 7.83 4.31", "Si 4.89 11.26 4.46", "Si 9.43 11.26 4.47", "W 7.18 14.71 4.68", "W 2.63 14.71 4.69", "Si 7.15 3.32 4.89", "Si 2.61 3.32 4.91", "Si 4.88 6.77 5.10", "Si 9.42 6.77 5.10", "W 7.15 10.23 5.26", "W 2.62 10.24 5.29", "Si 9.45 13.68 5.44", "Si 4.91 13.68 5.44", "Si 4.90 2.28 5.73", "Si 0.35 2.29 5.73", "W 7.15 5.73 5.90", "W 2.61 5.73 5.91", "Si 9.42 9.20 6.03", "Si 4.88 9.21 6.06", "Si 7.16 12.64 6.25", "Si 2.62 12.64 6.27", "W 7.17 1.26 6.50", "W 2.63 1.26 6.51", "Si 9.43 4.72 6.70", "Si 4.89 4.71 6.72", "Si 7.14 8.15 6.86", "Si 2.60 8.16 6.87", "W 4.88 11.63 7.07", "W 9.43 11.63 7.07", "Si 4.90 0.25 7.29", "Si 0.36 0.25 7.29", "Si 7.17 3.65 7.51", "Si 2.63 3.66 7.52", "W 9.42 7.12 7.66", "W 4.86 7.12 7.67", "Si 7.15 10.57 7.76", "Si 2.60 10.60 7.86", "Si 9.45 14.04 8.12", "Si 4.90 14.04 8.12", "W 9.45 2.65 8.31", "W 4.91 2.65 8.32", "Si 7.16 6.07 8.43", "Si 2.60 6.10 8.48", "Si 4.85 9.54 8.61", "Si 9.39 9.54 8.61", "W 7.16 12.99 8.86", "W 2.61 12.99 8.89", "Si 7.21 1.63 9.15", "Si 2.66 1.64 9.16", "Si 9.43 5.05 9.33", "Si 4.88 5.05 9.33", "W 7.12 8.49 9.35", "W 2.58 8.51 9.43", "Si 4.86 12.01 9.70", "Si 9.40 11.99 9.70", "Si 4.98 0.65 9.94", "Si 0.44 0.66 9.95", "W 7.17 4.04 10.11", "W 2.64 4.06 10.13", "Si 7.05 10.83 10.16", "Si 4.83 7.49 10.25", "Si 9.41 7.49 10.25", "Si 2.49 10.90 10.45", "W 4.99 14.39 10.70", "W 9.54 14.39 10.71", "Si 7.06 6.42 10.91", "Si 2.61 6.50 11.05", "Si 4.94 3.03 11.09", "Si 9.48 3.05 11.11", "W 4.74 9.89 11.14", "W 9.21 9.90 11.18", "Si 7.31 13.46 11.33", "Si 2.77 13.44 11.35", "W 9.45 5.49 11.92", "Si 2.72 1.94 11.94", "Si 7.27 1.91 11.94", "W 4.91 5.48 11.96", "Si 2.33 8.97 11.98", "Si 8.15 7.89 12.39", "Si 6.84 10.52 12.44", "Si 4.46 12.07 12.50", "Si 9.11 12.10 12.52", "Si 5.55 7.99 12.54", "W 0.51 0.91 12.55", "W 5.05 0.90 12.55", "Si 7.26 4.38 12.60", "Si 2.66 4.46 12.64", "Si 2.02 6.97 13.43", "W 6.47 13.10 13.55", "W 11.02 13.18 13.59", "Si 4.04 9.70 13.64", "Si 9.12 9.70 13.73", "Si 6.53 6.31 14.00", "W 4.07 2.92 14.02", "W 8.63 2.90 14.04", "Si 4.27 14.28 14.11", "Si 8.79 14.27 14.14", "Si 1.99 10.85 14.50", "Si 6.52 10.82 14.65", "W 4.28 7.37 14.72", "W 8.80 7.35 14.73", "Si 6.33 3.81 14.83", "Si 1.79 3.83 14.85", "Si 4.12 0.48 14.96", "Si 8.66 0.49 14.97", "W 4.22 11.82 15.23", "W 8.75 11.83 15.29", "Si 6.53 8.38 15.47", "Si 1.97 8.36 15.50", "Si 4.13 4.97 15.58", "Si 8.78 4.95 15.61", "W 1.92 1.50 15.81", "W 6.45 1.50 15.82", "Si 6.48 12.89 16.08", "Si 11.01 12.87 16.09", "Si 4.24 9.42 16.27", "Si 8.77 9.42 16.30", "W 6.47 5.96 16.45", "W 1.92 5.97 16.49", "Si 4.16 2.54 16.58", "Si 8.70 2.53 16.60", "Si 4.18 13.92 16.81", "Si 8.73 13.93 16.82", "W 1.95 10.46 17.07", "W 6.49 10.45 17.10", "Si 4.20 7.00 17.24", "Si 8.74 6.99 17.26", "Si 6.47 3.55 17.42", "Si 1.92 3.55 17.43", "W 4.18 0.11 17.64", "W 8.73 0.11 17.65", "Si 4.20 11.49 17.85", "Si 8.75 11.50 17.87", "Si 6.47 8.05 18.06", "Si 1.93 8.05 18.06", "W 4.21 4.58 18.21", "W 8.73 4.58 18.24", "Si 1.91 1.14 18.40", "Si 6.45 1.14 18.40", "Si 6.46 12.53 18.69", "Si 11.00 12.53 18.69", "W 4.21 9.09 18.86", "W 8.74 9.09 18.87", "Si 1.93 5.62 18.99", "Si 6.48 5.60 19.02", "Si 4.19 2.17 19.21", "Si 8.74 2.17 19.23", "W 4.18 13.55 19.46", "W 8.73 13.55 19.46", "Si 1.92 10.10 19.66", "Si 6.47 10.10 19.68", "Si 4.21 6.66 19.82", "Si 8.75 6.66 19.83", "W 6.48 3.19 20.03", "W 1.92 3.19 20.03", "Si 6.45 14.57 20.25", "Si 10.99 14.57 20.25", "Si 4.18 11.17 20.47", "Si 8.73 11.16 20.48", "W 1.93 7.70 20.62", "W 6.49 7.70 20.62", "Si 4.21 4.24 20.71", "Si 8.76 4.22 20.82", "Si 1.91 0.78 21.08", "Si 6.45 0.77 21.08", "W 1.90 12.16 21.27", "W 6.44 12.17 21.27", "Si 4.20 8.75 21.39", "Si 8.75 8.72 21.44", "Si 6.51 5.27 21.56", "Si 1.96 5.28 21.57", "W 4.20 1.83 21.82", "W 8.74 1.82 21.85", "Si 4.14 13.19 22.11", "Si 8.69 13.17 22.12", "Si 1.92 9.76 22.29", "Si 6.47 9.77 22.29", "W 4.23 6.33 22.31", "W 8.78 6.31 22.39", "Si 6.49 2.81 22.65", "Si 1.95 2.82 22.66", "Si 6.38 14.17 22.90", "Si 10.91 14.16 22.91", "W 4.18 10.78 23.07", "W 8.72 10.76 23.09", "Si 4.31 3.99 23.12", "Si 6.52 7.32 23.20", "Si 1.95 7.32 23.20", "Si 8.87 3.92 23.41", "W 6.36 0.43 23.66", "W 1.82 0.43 23.67", "Si 4.30 8.39 23.87", "Si 8.74 8.32 24.00", "Si 6.42 11.79 24.05", "Si 1.88 11.77 24.07", "W 6.62 4.92 24.10", "W 2.14 4.92 24.14", "Si 4.04 1.36 24.29", "Si 8.58 1.37 24.31", "W 1.91 9.33 24.88", "Si 8.63 12.87 24.90", "Si 4.09 12.90 24.90", "W 6.45 9.34 24.92", "Si 9.03 5.85 24.94", "Si 3.21 6.93 25.35", "Si 4.52 4.29 25.40", "Si 6.90 2.74 25.46", "Si 2.24 2.71 25.47", "Si 5.81 6.83 25.50", "W 10.84 13.91 25.51", "W 6.31 13.92 25.51", "Si 4.10 10.44 25.56", "Si 8.70 10.36 25.59"]}, "notes_on_the_results": {"doubts": ["Few or none of the search's random starts led straight to this form, so a lower one may well exist."]}, "run_times": ["search for the boundary's low forms, on the learned potential NEP89 (in LAMMPS) and the learned potential PET-MAD, 4 runs: 1,398 to 1,950 s each on 16 vCPUs (AMD EPYC).", "r²SCAN relaxation of the bulk, in our DFT code (3 atoms): 136 s on 16 vCPUs (AMD EPYC).", "r²SCAN relaxation of one form of the boundary, with single points of it and of the perfect crystal, in our DFT code, 3 runs (126 atoms): 368 to 643 s each on 16 vCPUs (AMD EPYC).", "r²SCAN relaxation of one form of the boundary, with single points of it and of the perfect crystal, in our DFT code (252 atoms): 704 s on 32 vCPUs (Intel Xeon).", "r²SCAN single points of the bicrystal and the perfect crystal, in our DFT code, 3 runs (126 to 252 atoms): 435 to 5,833 s each on 32 vCPUs (AMD EPYC, Intel Xeon).", "search for the weakest cut, on the learned potential PET-MAD (252 atoms): 369 s on 16 vCPUs (Intel Xeon).", "r²SCAN relaxation and single point of the cleaved cell, in our DFT code, 2 runs (252 atoms): 2,339 to 2,500 s each on 32 vCPUs (AMD EPYC).", "PBEsol relaxation of the bulk, in our DFT code (3 atoms): 106 s on 16 vCPUs (AMD EPYC).", "PBEsol single points of the bicrystal and the perfect crystal, in our DFT code (252 atoms): 1,345 s on 32 vCPUs (AMD EPYC).", "PBEsol single point of the cleaved cell, in our DFT code, in which at least one calculation stopped for want of memory: 675 s on 32 vCPUs (AMD EPYC).", "PBEsol single point of the cleaved cell, in our DFT code (252 atoms): 747 s on 32 vCPUs (Intel Xeon).", "RPBE relaxation of the bulk, in our DFT code (3 atoms): 105 s on 16 vCPUs (AMD EPYC).", "RPBE single points of the bicrystal and the perfect crystal, in our DFT code (252 atoms): 1,651 s on 32 vCPUs (AMD EPYC).", "RPBE single point of the cleaved cell, in our DFT code (252 atoms): 833 s on 32 vCPUs (AMD EPYC)."]}